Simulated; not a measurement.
{"formula": "SrAl2Te4", "space_group": "P4/nbm", "property": "lattice thermal conductivity", "of": {"temperature_K": 300}, "method": {"name": "the phonons' Boltzmann equation with three-phonon, four-phonon and isotope scattering, and wave-like tunnelling between branches, on forces from r²SCAN+rVV10", "program": "The DFT code, phono3py 4.13 and FourPhonon 1.3, with our own scripts for the force constants", "known_error": "In our test of r²SCAN near 300 K on 44 crystals that are bonded in three dimensions, it lay typically 13% above single crystals' measured values and 50% above polycrystals', and one in ten was off by a factor of 2."}, "notes": ["The crystal is taken as perfectly ordered, and any mixing of its elements on one kind of site, as in a solid solution, would usually lower the conductivity, and greatly if their masses differ widely.", "The conductivity is a mean over directions, for the perfect lattice as it is at 0 K, whether or not that survives to this temperature.", "The force constants were fitted to the forces in 72 randomly displaced supercells, with Born charges found by perturbation theory with r²SCAN.", "The strongest bonds set the cubic forces' share, which says little of a loosely held atom.", "The carriers' medians are weighted by the heat that each mode carries, and that of the free path needn't be the product of the other two. These medians follow whichever modes still carry the heat, so more scattering can raise them.", "The carriers' speed along a direction is only its part that way, and the figures that name no direction are of the mean.", "Branches are counted from the lowest at each wavevector.", "The phonons' mesh has 729 wavevectors, and a listed mode's share of the heat is that of all its equivalent wavevectors together. The modes nearest Γ also stand for the longer waves that the mesh misses, so their shares, and those of the lowest frequencies, depend on the mesh.", "Tunnelling between branches is in the conductivity, and is left out of the shares of the heat and of the medians.", "Wavevectors q are in the reciprocal axes of the conventional cell.", "The values leave out spin–orbit coupling.", "The remaining notes are on the crystal's structure and ground state.", "The gap in r²SCAN+rVV10 is typically 20 to 30% too narrow, by our tests.", "With spin–orbit coupling a gap in r²SCAN+rVV10 is usually too narrow, so it needn't be nearer the real one than the gap without."], "structure": {"origin_choice": 2, "cell": {"a": 8.291, "c": 6.71}, "sites": [["Sr", "2a", 0.25, 0.25, 0], ["Al", "2c", 0.75, 0.25, 0], ["Al", "2d", 0.75, 0.25, 0.5], ["Te", "8m", 0.077, 0.923, 0.2495]], "relaxed_in": "r²SCAN+rVV10", "starting_structure": "a guess, made by putting other elements into another crystal's structure, and relaxing or resizing it with learned potentials"}, "values": {"conductivity_W_per_m_K": 2.1, "conductivity_by_axis_W_per_m_K": {"a": 1.5, "b": 1.5, "c": 3.2}, "isotopically_pure_conductivity_W_per_m_K": 2.1, "conductivity_in_100_nm_grains_W_per_m_K": 1.5, "conductivity_by_axis_within_one_100_nm_grain_W_per_m_K": {"a": 1.1, "b": 1.1, "c": 2.3}, "frequency_below_which_heat_is_carried_in_100_nm_grains_cm-1": {"50%": 47, "90%": 312}, "percent_of_heat_by_the_lowest_three_branches_in_100_nm_grains": 49, "lattice_thermal_diffusivity_mm2_per_s": 1.8, "isochoric_heat_capacity_MJ_per_m3_K": 1.18, "heat_carriers": {"median_free_path_nm": 24, "median_speed_km_per_s": 1.8, "median_lifetime_ps": 14, "percent_of_heat_capacity_that_carries_half_the_heat": 1.7}, "heat_carriers_along_the_best_direction": {"median_speed_km_per_s": 1.5, "median_lifetime_ps": 12, "percent_of_heat_capacity_that_carries_half_the_heat": 1.6}, "heat_carriers_along_the_worst_direction": {"median_speed_km_per_s": 1.2, "median_lifetime_ps": 15, "percent_of_heat_capacity_that_carries_half_the_heat": 0.69}, "frequency_below_which_heat_is_carried_cm-1": {"50%": 37, "90%": 301}, "percent_of_heat_by_frequency_cm-1": {"0 to 50": 65, "50 to 100": 19, "100 to 150": 3, "150 to 200": 0, "200 to 250": 0, "250 to 300": 3, "300 to 350": 9, "over 350": 1}, "percent_of_heat_by_branch": {"1": 16, "2": 24, "3": 22, "4": 4, "5": 2, "6": 1, "7 to 42": 32}, "modes_that_carry_the_most_heat": [{"branch": 3, "at": "q = (0, 0, 1/9)", "equivalent_wavevectors": 2, "frequency_cm-1": 22, "speed_km_per_s": 3.9, "lifetime_ps": 98, "percent_of_heat": 4.1}, {"branch": 3, "at": "q = (1/9, 0, 1/9)", "equivalent_wavevectors": 8, "frequency_cm-1": 25, "speed_km_per_s": 3.5, "lifetime_ps": 34, "percent_of_heat": 3.5}, {"branch": 2, "at": "q = (1/9, 0, 0)", "equivalent_wavevectors": 4, "frequency_cm-1": 9, "speed_km_per_s": 2.0, "lifetime_ps": 180, "percent_of_heat": 3.0}, {"branch": 2, "at": "q = (1/9, 0, 1/9)", "equivalent_wavevectors": 8, "frequency_cm-1": 14, "speed_km_per_s": 2.0, "lifetime_ps": 55, "percent_of_heat": 1.8}, {"branch": 3, "at": "q = (1/9, 1/9, 1/9)", "equivalent_wavevectors": 8, "frequency_cm-1": 29, "speed_km_per_s": 3.3, "lifetime_ps": 23, "percent_of_heat": 1.8}, {"branch": 3, "at": "q = (1/9, 0, 0)", "equivalent_wavevectors": 4, "frequency_cm-1": 13, "speed_km_per_s": 3.0, "lifetime_ps": 49, "percent_of_heat": 1.8}, {"branch": 2, "at": "q = (1/9, 1/9, 1/9)", "equivalent_wavevectors": 8, "frequency_cm-1": 18, "speed_km_per_s": 2.0, "lifetime_ps": 56, "percent_of_heat": 1.7}, {"branch": 1, "at": "q = (1/9, 0, 0)", "equivalent_wavevectors": 4, "frequency_cm-1": 9, "speed_km_per_s": 2.0, "lifetime_ps": 100, "percent_of_heat": 1.6}], "heat_capacity_weighted_anharmonic_linewidth_percent_of_frequency": 1.2, "cubic_forces_at_classical_thermal_displacements_percent_of_harmonic": 18, "four_phonon_percent_of_heat_carrying_phonons_scattering": 13, "tunnelling_percent_of_conductivity": 4}, "ground_state": {"method": "r²SCAN+rVV10", "program": "dft", "energy_above_hull_meV_per_atom": 0, "magnetic_order": "none"}, "notes_on_the_results": {"notes": ["The conductivity would be 20% higher without four-phonon scattering, and 1% lower in the relaxation-time approximation.", "Our own correction for the longest sound waves, which phono3py's mesh samples poorly, gives 10% of the conductivity.", "The grains' walls are taken to scatter every phonon. The conductivity in grains includes 0.08 W/(m K) of tunnelling, which was calculated again with the walls' scattering added to the modes' widths. The values by axis within one grain include tunnelling.", "Tunnelling isn't calculated again for the mean values without four-phonon scattering and with one isotope of each element, but is held at 0.08 W/(m K).", "By the fitted force constants, the lowest optical mode at Γ is 43 cm⁻¹, with 51% of its kinetic energy on Sr and 49% on Te; and the lowest mode of the waves that double the cell, at X, is 37 cm⁻¹, moving the atoms mostly perpendicular to c, with 77% of its kinetic energy on Te and 15% on Sr. Under 40 cm⁻¹ the fit can be off by tens of cm⁻¹, and can hide a weak instability. A mode can be low because its atoms are heavy, so these shares needn't show which atom is held most loosely.", "A separate calculation of its harmonic spectrum, by frozen waves, found no imaginary mode at its own wavevectors."]}, "run_times": {"this_property": ["Drawing of randomly displaced supercells: 1 s on 4 vCPUs (AMD EPYC).", "r²SCAN+rVV10 single point, 76 runs: from 10 s (42 atoms, 6 k-points) to 36 s (70 atoms, 4 k-points) on 16 vCPUs (AMD EPYC), summing to 22 min.", "r²SCAN DFPT permittivity and Born charges with their ground state (14 atoms, 36 k-points, further k-points of its own for the field's response): 38 s on 16 vCPUs (AMD EPYC).", "phono3py and FourPhonon, phonon Boltzmann transport with three-phonon scattering and randomly sampled four-phonon processes, after a fit of force constants to given forces (14 atoms, 729 three-phonon q-points): 4.2 min on 16 vCPUs (AMD EPYC).", "Together these used 7.0 vCPU-hours."]}}